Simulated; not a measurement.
{"formula": "Ba3Y2UO9", "space_group": "P-3m1", "property": "effective masses", "method": {"name": "r²SCAN without spin–orbit coupling or phonons, as the bare bands' conductivity masses, averaged over each edge's carriers at 300 K", "program": "The DFT code and BoltzTraP2 26.3.1"}, "notes": ["A carrier's mass is the harmonic mean over directions.", "The distance to the next band is the least at one k-point, among the states within 0.1 eV of the edge.", "A density-of-states mass gives the effective density of states at 300 K, and can lie under the conductivity mass where a band isn't parabolic.", "Values are capped at 50 mₑ. A heavier mass is only rough, and the interpolation's noise can make it far too light.", "In reality an actinide's 5f bands are much changed by spin–orbit coupling and by correlation, which are left out, so the figures for any edge that is made of them are only a rough guide.", "The remaining notes are on the crystal's structure and ground state.", "Where empty 5f levels set the gap, that in r²SCAN can be far narrower than a hybrid functional's, and we haven't tested it against measurement.", "With spin–orbit coupling a gap in r²SCAN is usually too narrow, so it needn't be nearer the real one than the gap without."], "caution": "Some of these results are doubtful; see the notes after them.", "structure": {"cell": {"a": 6.169, "c": 7.576}, "sites": [["Ba", "1a", 0, 0, 0], ["Ba", "2d", "1/3", "2/3", 0.3023], ["Y", "2d", "1/3", "2/3", 0.8352], ["U", "1b", 0, 0, 0.5], ["O", "3e", 0.5, 0, 0], ["O", "6i", 0.1583, 0.8417, 0.6595]], "relaxed_in": "r²SCAN", "starting_structure": "a guess, made by putting other elements into another crystal's structure, and relaxing or resizing it with learned potentials"}, "values": {"electron_mass_mₑ": "over 50", "electron_masses_by_direction_mₑ": {"in the ab plane": "over 50", "along c": 40}, "electron_density_of_states_mass_mₑ": 31, "effective_density_of_conduction_states_at_300_K_per_cm3": 4.4e+21, "conduction_bottom_at": "H", "distance_to_the_next_conduction_band_eV": 0.77, "hole_mass_mₑ": 1.8, "hole_masses_by_direction_mₑ": {"in the ab plane": 1.6, "along c": 2.5}, "hole_density_of_states_mass_mₑ": 5.7, "effective_density_of_valence_states_at_300_K_per_cm3": 3.4e+20, "valence_top_at": "L", "distance_to_the_next_valence_band_eV": 0.02}, "ground_state": {"method": "r²SCAN", "program": "dft", "energy_above_hull_meV_per_atom": 3, "magnetic_order": "none"}, "notes_on_the_results": {"notes": ["The conduction band comes within 0.02 eV of its bottom at L too.", "Electrons, whose edge lies at H: 1500 mₑ in the ab plane and 39.5 along c, with a harmonic mean of 110. Their band comes within 0.02 eV of that edge at L, where the gap counts as direct. Their density-of-states mass, with all bands and valleys, is 31.4 mₑ. At the edge's own wavevector, the next band lies 0.81 eV higher. Among the states within 0.1 eV of the edge, that vertical distance falls to about 0.77 eV.", "HSE06 puts the valence top at A, so the holes' masses may differ from these.", "The gap of these bands, 2.11 eV, is well under HSE06's with spin–orbit coupling, 3.55, so their edges may be other states than the real ones, or have other shapes."], "on_the_method": {"known_error": "We have no test on bands as narrow as its electrons', whose masses depend strongly on the functional, and whose real carriers often hop as small polarons."}}, "run_times": {"this_property": ["r²SCAN single point with band energies (15 atoms, 36 k-points, bands at 38 k-points): 15 s on 4 vCPUs (Intel Xeon).", "r²SCAN single point with band energies, 4 runs (15 atoms, 36 k-points): from 14 s (bands at 225 k-points) to 35 s (bands at 320 k-points) on 16 vCPUs (Intel Xeon), summing to 1.8 min.", "BoltzTraP2, band interpolation and Boltzmann transport (15 atoms, 6 bands, 499 irreducible k-points): 5 s on 4 vCPUs (Intel Xeon).", "Together these used 30 vCPU-minutes."]}}